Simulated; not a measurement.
{"series": "Wet etching of GeH(GeH₃)₂–H by HO₂⁻, as an oxidant", "what_changes": "the number of explicit waters", "about": "These values are gathered from the members' own records, and the series may have further members that aren't given here. A pair of members is compared in the methods that have both. The methods disagree on it if two put it in opposite orders, each by more than any stated margin, and it's otherwise too close to tell if one is within that margin. Signs are counted likewise. A percentage is null where the mean size is within the margin. Agreement between methods doesn't show that they're right.", "quantities": [{"quantity": "the free-energy barrier at 25 °C, in kJ/mol, as the largest rise from the separate reactants, their complex or an intermediate", "methods_and_checks": ["Each cluster is a free molecule, whose name gives the bond that breaks after a dash, or as atoms 1 and 2 of its SMILES, and one step's rate isn't a film's etch rate. The functionals' values are def2-TZVPD single points by PySCF 2.15.1, in SMD water unless another continuum is named, on B3LYP-D4's structures, which a learned potential proposed, and with B3LYP-D4's vibrations. Any CCSD(T) is Psi4 1.11's DLPNO, with MP2's correction to the basis limit and ωB97M-V's solvation. The separate reactants are the cluster alone, and the etchant with its waters, each at 1 mol/L but for water, which is pure. Every method's barrier is along the path whose top is the lowest found by ωB97M-V, though it may start from a minimum beside that path, and every method's highest free energy is on that same path, which needn't be the lowest by the other methods. These calculations missed their check against measurements. ωB97M-V's barriers are 13 kJ/mol (17%) off on average for molecules in water, and order 49 of 53 clearly different pairs rightly, but its differences are about as far off as the measured ones are large. Against films' etch rates it's 27 kJ/mol (30%) off for Si, Ge and their compounds, and 44 (54%) too low for metals' oxides. It orders only 24 of 35 clear pairs of films rightly, and wrongly makes nitride faster than silica in dilute HF, and Ge slower than Si in H₂O₂.", {"for": ["no further water molecules", "1 further water molecule"], "about": "The continuum alone hydrates a small ion too weakly, so with few waters the separate reactants lie too high, by tens of kJ/mol where there are none, and the levels above them are too low. The barrier can still be much higher, with so little water to carry a proton or hydrate the group that leaves."}, "In our oxidations by peroxides, ωB97M-V is on average 14 kJ/mol (about 12% of the barrier) above CCSD(T) at 100 highest saddles whose O–O is over 1.7 Å, by up to 49, but on average level with it at 292 shorter ones. So a barrier with a long O–O is probably too high, and its choice between two mechanisms with unlike O–O lengths is unreliable.", "The products' complex is the lowest oxidised form that was found, which may lie further steps beyond the last saddle."], "members": [{"member": "no further water molecules", "note": "Oxidation in one step. Its record lists a doubt.", "ωB97M-V": 113.7, "PBE0-D3(BJ)": 84.7, "r²SCAN-D4": 52.4, "LC-ωPBE-D3(BJ)": 135.2, "ωB97M-V in C-PCM": 105.1}, {"member": "1 further water molecule", "note": "Oxidation in one step.", "ωB97M-V": 128.7, "PBE0-D3(BJ)": 107.2, "r²SCAN-D4": 78.7, "LC-ωPBE-D3(BJ)": 151.4, "ωB97M-V in C-PCM": 130.6}, {"member": "2 further water molecules", "note": "Oxidation in one step. Its record lists a doubt.", "ωB97M-V": 140.9, "PBE0-D3(BJ)": 115.0, "r²SCAN-D4": 83.2, "LC-ωPBE-D3(BJ)": 165.1, "ωB97M-V in C-PCM": 146.5}, {"member": "3 further water molecules", "note": "Oxidation in one step. Its record lists a doubt.", "ωB97M-V": 146.9, "PBE0-D3(BJ)": 121.6, "r²SCAN-D4": 85.7, "LC-ωPBE-D3(BJ)": 173.0, "CCSD(T)": 121.4, "ωB97M-V in C-PCM": 155.1}, {"member": "4 further water molecules", "note": "Oxidation in one step. Its record lists a doubt.", "ωB97M-V": 150.1, "PBE0-D3(BJ)": 119.4, "r²SCAN-D4": 85.9, "LC-ωPBE-D3(BJ)": 174.8, "ωB97M-V in C-PCM": 159.0}, {"member": "6 further water molecules", "note": "Oxidation in one step. Its record lists a doubt.", "ωB97M-V": 143.6, "PBE0-D3(BJ)": 114.9, "r²SCAN-D4": 83.5, "LC-ωPBE-D3(BJ)": 167.9, "ωB97M-V in C-PCM": 153.6}], "agreement": {"margin": 4.0, "all methods": {"on_each_member's_sign": {"agree": 6, "disagree": 0}, "on_each_pair's_order": {"agree": 9, "disagree": 0, "too_close_to_tell": 6}}, "PBE0-D3(BJ) against ωB97M-V": {"on_each_member's_sign": {"agree": 6, "disagree": 0}, "on_each_pair's_order": {"agree": 12, "disagree": 0, "too_close_to_tell": 3}, "mean_difference": -26.8, "mean_absolute_difference_as_percent_of_the_mean_size": 19.6, "mean_absolute_difference_in_changes_between_members_as_percent_of_their_mean_size": 25.0}, "r²SCAN-D4 against ωB97M-V": {"on_each_member's_sign": {"agree": 6, "disagree": 0}, "on_each_pair's_order": {"agree": 9, "disagree": 0, "too_close_to_tell": 6}, "mean_difference": -59.1, "mean_absolute_difference_as_percent_of_the_mean_size": 43.0, "mean_absolute_difference_in_changes_between_members_as_percent_of_their_mean_size": 34.6}, "LC-ωPBE-D3(BJ) against ωB97M-V": {"on_each_member's_sign": {"agree": 6, "disagree": 0}, "on_each_pair's_order": {"agree": 12, "disagree": 0, "too_close_to_tell": 3}, "mean_difference": 23.9, "mean_absolute_difference_as_percent_of_the_mean_size": 17.4, "mean_absolute_difference_in_changes_between_members_as_percent_of_their_mean_size": 12.2}, "ωB97M-V in C-PCM against ωB97M-V": {"on_each_member's_sign": {"agree": 6, "disagree": 0}, "on_each_pair's_order": {"agree": 12, "disagree": 0, "too_close_to_tell": 3}, "mean_difference": 4.33, "mean_absolute_difference_as_percent_of_the_mean_size": 5.2, "mean_absolute_difference_in_changes_between_members_as_percent_of_their_mean_size": 48.7}}}, {"quantity": "the path's highest free energy above the separate reactants at 25 °C, in kJ/mol", "methods_and_checks": ["Each cluster is a free molecule, whose name gives the bond that breaks after a dash, or as atoms 1 and 2 of its SMILES, and one step's rate isn't a film's etch rate. The functionals' values are def2-TZVPD single points by PySCF 2.15.1, in SMD water unless another continuum is named, on B3LYP-D4's structures, which a learned potential proposed, and with B3LYP-D4's vibrations. Any CCSD(T) is Psi4 1.11's DLPNO, with MP2's correction to the basis limit and ωB97M-V's solvation. The separate reactants are the cluster alone, and the etchant with its waters, each at 1 mol/L but for water, which is pure. Every method's barrier is along the path whose top is the lowest found by ωB97M-V, though it may start from a minimum beside that path, and every method's highest free energy is on that same path, which needn't be the lowest by the other methods. These calculations missed their check against measurements. ωB97M-V's barriers are 13 kJ/mol (17%) off on average for molecules in water, and order 49 of 53 clearly different pairs rightly, but its differences are about as far off as the measured ones are large. Against films' etch rates it's 27 kJ/mol (30%) off for Si, Ge and their compounds, and 44 (54%) too low for metals' oxides. It orders only 24 of 35 clear pairs of films rightly, and wrongly makes nitride faster than silica in dilute HF, and Ge slower than Si in H₂O₂.", {"for": ["no further water molecules", "1 further water molecule"], "about": "The continuum alone hydrates a small ion too weakly, so with few waters the separate reactants lie too high, by tens of kJ/mol where there are none, and the levels above them are too low. The barrier can still be much higher, with so little water to carry a proton or hydrate the group that leaves."}, "In our oxidations by peroxides, ωB97M-V is on average 14 kJ/mol (about 12% of the barrier) above CCSD(T) at 100 highest saddles whose O–O is over 1.7 Å, by up to 49, but on average level with it at 292 shorter ones. So a barrier with a long O–O is probably too high, and its choice between two mechanisms with unlike O–O lengths is unreliable.", "The products' complex is the lowest oxidised form that was found, which may lie further steps beyond the last saddle."], "members": [{"member": "no further water molecules", "ωB97M-V": 113.7, "PBE0-D3(BJ)": 84.7, "r²SCAN-D4": 52.4, "LC-ωPBE-D3(BJ)": 135.2, "ωB97M-V in C-PCM": 105.1}, {"member": "1 further water molecule", "ωB97M-V": 128.7, "PBE0-D3(BJ)": 107.2, "r²SCAN-D4": 78.7, "LC-ωPBE-D3(BJ)": 151.4, "ωB97M-V in C-PCM": 130.6}, {"member": "2 further water molecules", "ωB97M-V": 140.9, "PBE0-D3(BJ)": 115.0, "r²SCAN-D4": 83.2, "LC-ωPBE-D3(BJ)": 165.1, "ωB97M-V in C-PCM": 146.5}, {"member": "3 further water molecules", "ωB97M-V": 146.9, "PBE0-D3(BJ)": 121.6, "r²SCAN-D4": 85.7, "LC-ωPBE-D3(BJ)": 173.0, "CCSD(T)": 121.4, "ωB97M-V in C-PCM": 155.1}, {"member": "4 further water molecules", "ωB97M-V": 150.1, "PBE0-D3(BJ)": 119.4, "r²SCAN-D4": 85.9, "LC-ωPBE-D3(BJ)": 174.8, "ωB97M-V in C-PCM": 159.0}, {"member": "6 further water molecules", "ωB97M-V": 143.6, "PBE0-D3(BJ)": 114.9, "r²SCAN-D4": 83.5, "LC-ωPBE-D3(BJ)": 167.9, "ωB97M-V in C-PCM": 153.6}], "agreement": {"margin": 4.0, "all methods": {"on_each_member's_sign": {"agree": 6, "disagree": 0}, "on_each_pair's_order": {"agree": 9, "disagree": 0, "too_close_to_tell": 6}}, "PBE0-D3(BJ) against ωB97M-V": {"on_each_member's_sign": {"agree": 6, "disagree": 0}, "on_each_pair's_order": {"agree": 12, "disagree": 0, "too_close_to_tell": 3}, "mean_difference": -26.8, "mean_absolute_difference_as_percent_of_the_mean_size": 19.6, "mean_absolute_difference_in_changes_between_members_as_percent_of_their_mean_size": 25.0}, "r²SCAN-D4 against ωB97M-V": {"on_each_member's_sign": {"agree": 6, "disagree": 0}, "on_each_pair's_order": {"agree": 9, "disagree": 0, "too_close_to_tell": 6}, "mean_difference": -59.1, "mean_absolute_difference_as_percent_of_the_mean_size": 43.0, "mean_absolute_difference_in_changes_between_members_as_percent_of_their_mean_size": 34.6}, "LC-ωPBE-D3(BJ) against ωB97M-V": {"on_each_member's_sign": {"agree": 6, "disagree": 0}, "on_each_pair's_order": {"agree": 12, "disagree": 0, "too_close_to_tell": 3}, "mean_difference": 23.9, "mean_absolute_difference_as_percent_of_the_mean_size": 17.4, "mean_absolute_difference_in_changes_between_members_as_percent_of_their_mean_size": 12.2}, "ωB97M-V in C-PCM against ωB97M-V": {"on_each_member's_sign": {"agree": 6, "disagree": 0}, "on_each_pair's_order": {"agree": 12, "disagree": 0, "too_close_to_tell": 3}, "mean_difference": 4.33, "mean_absolute_difference_as_percent_of_the_mean_size": 5.2, "mean_absolute_difference_in_changes_between_members_as_percent_of_their_mean_size": 48.7}}}]}